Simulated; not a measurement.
{"film": "amorphous InGaZnO₄ of low density (4.75 g/cm³)", "defect": "one added Cl", "series": "Added Cl atoms in amorphous InGaZnO₄ of low density (4.75 g/cm³), from site to site", "method": "Plane-wave PAW DFT in our DFT code, at the one k-point (¼, ¼, ¼) and at the film's own fixed lattice. r²SCAN found the structures, with the middle of a smooth cutoff at 330 eV in the searches and then at 540 eV. HSE06, DD-PBE0 and HISS are single points at those structures, at 510 eV. DD-PBE0 has 1/ε∞ = 0.337 of exact exchange, by the film's calculated ε∞, and HISS is a double range-separated hybrid. An even number of electrons was relaxed without spin, and then tested for a lower magnetic state in r²SCAN, but not in the hybrids. \"HSE06, relaxed\" is no single point, but has each structure converged again in HSE06. At each charge DFT relaxed starting structures about the site. Where a first round of those gave a form of the wanted sort, with an even number of electrons, a learned potential proposed more. The lowest form of that sort was taken, which needn't be the lowest in the cell. Where hops were searched, it then settled, step by step, into any lower minimum that it reaches with its charge kept, either over less than 0.2 eV or, if that minimum is no hop away, by a way no higher than its lowest hop. The film wasn't annealed about it. Only the ion Cl⁻ was searched, between the film's atoms or in the place of an O that it pushes out. The first starts lay within about 3.5 Å of the chosen O, and were followed wherever they relaxed to. A hop moves the defect by over 1.5 Å, or changes which anions are bonded to each other. It keeps its charge all the way, and in r²SCAN has a barrier back of at least 0.15 eV. Ways on which the charge leaves for a band weren't aimed at, and don't count. A move of under 2.5 Å counts only if the ion both loses a metal and gains one. Changing places with an O was hardly searched. A hop may only cross the void that it's in, and leaving that can take several times as much, so the lowest doesn't show how mobile it is. A hop's barrier is r²SCAN's highest saddle over the start, with no zero-point energy or correction for images. Where it has several, those within 0.1 eV of that one were tested too, and some lower ones, as where its prefactor is large. Its rate adds the waiting time over any of them that lengthens the wait by a quarter or more in some method. An untested one may still be the slowest. A rate is along that one way, and counts no time in any minimum but the start. A hop's end may fall further. A single hop may be undone, so these aren't the activation energies of diffusion. Climbing-image nudged elastic bands (NEBs) ran towards the likeliest neighbouring minima. A saddle was sought at each hump, and any that converged was relaxed down both sides, until saddles, or NEBs with no hump, joined the two ends, or a few rounds had run. The lowest hops found are given, with each sort of end in turn. Rates are from harmonic transition-state theory with quantum modes and no thermal expansion, times Skodje and Truhlar's tunnelling factor for a parabolic barrier. A prefactor is one saddle's rate divided by exp(−barrier/kT), so it includes the zero-point energy, which the barrier leaves out. Every method's rate has r²SCAN's prefactor, in which any other mode within 15 cm⁻¹ of zero counts as 15. The modes are the whole cell's, at the lower cutoff. Structures and charges are r²SCAN's. A way that was still unjoined after a few rounds of NEBs was dropped, unless those put it under every joined hop, in which case more were run. In, Ga and Zn count as bonded to O, F or N within 2.65, 2.35 and 2.5 Å, and to Cl within 0.35 more. Two anions are bonded within 2.1 Å, or 2.3 with Cl. A metal's count of O leaves out an added O₂. Its bond to O is broken or made if it passes that length by 0.15 Å on both sides.", "film's_making": "The film is modelled by 8 cubic, periodic and stoichiometric cells of 168 atoms, with no surface and no hydrogen of their own. A learned potential cooled each from a melt, at 10 K/ps from 1,900 to 700 K, in a swollen box that it then released, which left it less dense, with wider voids. r²SCAN relaxed the cells to zero pressure, though a cube keeps a shear stress of about 1 GPa, and aged them: it put a vacancy (neutral, and +2) or a proton at each O, or a hydride beside each metal atom, relaxed, undid that and relaxed again, and kept any form that was over 0.04 eV lower with no O–O or metal–metal bond. A wider search can still find lower ones. A sputtered or ALD film isn't made so, and its structure may differ.", "known_errors": "At 14 sites of seven such defects in two compositions, r²SCAN's search was repeated with about twice the starts and paths. Two, of F and Cl in an O's place, found lower starts and hadn't ended. Of the others' 14 lowest barriers, eight stayed within 0.05 eV, and six fell, by 3 to 23%, so a lower hop is often missed. Converged again in cells four times as large, in r²SCAN at the lower cutoff, 13 barriers moved by 0.06 eV (root mean square; 4% of their mean), and one of them by about 20%. Another, which moves 26 atoms, didn't converge there. At the same structures, 94 r²SCAN barriers, none of them O₂'s, differed in VASP by 0.05 eV (root mean square; 4% of their mean), and the oxide ion's by 9%. Against the RPA at the same structures, 131 barriers of F, Cl, N₂ and the oxide ion differed by 8% in r²SCAN, 4% in HSE06, 5% in DD-PBE0 and 14% in HISS (root mean squares, over their mean of 1.3 eV). These defects' prefactors weren't tested, and nor was the harmonic approximation.", "lab_check": "We know of no measured barrier or rate that is surely this defect's, so these values are unchecked.", "cell": {"atoms": "In24 Ga24 Zn24 O96", "side_Å": 13.92, "film's_density_g/cm³": 4.75}, "site": "cell 1, site 149, an O that was chosen at random, apart from its cell's others", "charges": [{"charge": "−1", "start": {"it_is": "a chloride ion", "its_anions": [{"atom": "Cl", "its_metals_(and_how_many_O_each_has)": "Zn at 2.31 Å (3 O), Zn at 2.41 Å (3 O)", "Bader_charge_e": -0.66}]}, "search": "63 relaxations at neighbouring places, 25 NEBs and 31 saddles, some of which may be the same", "hops": [{"hop": "Cl moves to another place", "its_move_Å": 2.89, "its_metals": {"kept": "none", "lost": "Zn2", "gained": "In2"}, "saddles_on_the_way": 3, "film's_change": {"furthest_move": "Cl by 2.89 Å", "move_over_0.5_Å": "1 Cl, 2 In, 1 Zn and 1 O", "bonds_broken": "3 In–O and 1 Zn–O", "bonds_made": "1 In–O and 1 Zn–O"}, "saddle": {"its_unstable_mode_moves_most": "Cl", "its_anions": [{"atom": "Cl", "its_metals_(and_how_many_O_each_has)": "In at 2.48 Å (5 O)", "Bader_charge_e": -0.7}], "atoms_within_3.5_Å_of_the_moving_Cl_xyz": "Cl 0.00 0.00 0.00; In 2.09 -1.09 0.76; O 0.85 -2.89 0.99; Zn -0.60 -2.45 2.05; O 3.28 0.58 0.11; O 1.78 -0.61 2.77", "imaginary_wavenumber_cm⁻¹": 66}, "end": {"it_is": "a chloride ion", "its_anions": [{"atom": "Cl", "its_metals_(and_how_many_O_each_has)": "In at 2.54 Å (4 O), In at 2.67 Å (5 O)", "Bader_charge_e": -0.66}]}, "end_over_the_start_eV": {"r²SCAN": 0.18, "HSE06": 0.32, "DD-PBE0": 0.41, "HISS": 0.43, "HSE06, relaxed": 0.33}, "barrier_eV": {"r²SCAN": 0.33, "HSE06": 0.38, "HSE06, relaxed": 0.39}, "barrier's_range_across_methods": {"eV": 0.07, "percent_of_their_mean": 19}, "zero-point_change_eV": 0.02, "other_saddles_that_slow_it": [{"over_r²SCAN's_highest_eV": {"r²SCAN": -0.07, "HSE06": 0.02, "DD-PBE0": 0.06, "HISS": 0.09}, "imaginary_wavenumber_cm⁻¹": 61, "zero-point_change_eV": -0.01, "prefactor_THz": {"100 °C": 0.41, "250 °C": 0.4, "400 °C": 0.39}}], "rates": {"100 °C": {"prefactor_THz": 0.28, "log10_of_the_rate_per_second": {"r²SCAN": 6.9, "HSE06": 6.0, "DD-PBE0": 5.8, "HISS": 6.0, "HSE06, relaxed": 5.8}, "range_in_decades": 1.2}, "250 °C": {"prefactor_THz": 0.31, "log10_of_the_rate_per_second": {"r²SCAN": 8.2, "HSE06": 7.5, "DD-PBE0": 7.4, "HISS": 7.5, "HSE06, relaxed": 7.4}, "range_in_decades": 0.9}, "400 °C": {"prefactor_THz": 0.33, "log10_of_the_rate_per_second": {"r²SCAN": 8.9, "HSE06": 8.4, "DD-PBE0": 8.2, "HISS": 8.4, "HSE06, relaxed": 8.3}, "range_in_decades": 0.7}}, "notes": ["In DD-PBE0 and HISS there is little or no barrier back, so the end wouldn't last.", "Its rates count the other saddle given too, while the barrier and the prefactor beside them are those of r²SCAN's highest alone. A height over it is from single points at both saddles, as the search left them, with spin tested only at a narrow gap. Relaxed HSE06 takes HSE06's."]}, {"hop": "Cl moves to another place", "its_move_Å": 5.01, "its_metals": {"kept": "none", "lost": "Zn2", "gained": "In2"}, "saddles_on_the_way": 1, "film's_change": {"furthest_move": "Cl by 5.01 Å", "move_over_0.5_Å": "1 Cl and 1 Zn"}, "saddle": {"its_unstable_mode_moves_most": "Cl", "its_anions": [{"atom": "Cl", "its_metals_(and_how_many_O_each_has)": "In at 2.53 Å (5 O)", "Bader_charge_e": -0.71}], "atoms_within_3.5_Å_of_the_moving_Cl_xyz": "Cl 0.00 0.00 0.00; In -0.27 0.06 2.52; O -0.85 -1.97 2.10; Zn 1.03 -2.40 1.64; O 0.71 1.92 2.45; O 1.79 -0.88 2.53", "imaginary_wavenumber_cm⁻¹": 41}, "end": {"it_is": "a chloride ion", "its_anions": [{"atom": "Cl", "its_metals_(and_how_many_O_each_has)": "In at 2.57 Å (5 O), In at 2.71 Å (5 O)", "Bader_charge_e": -0.68}]}, "end_over_the_start_eV": {"r²SCAN": 0.38, "HSE06": 0.46, "DD-PBE0": 0.46, "HISS": 0.45, "HSE06, relaxed": 0.47}, "barrier_eV": {"r²SCAN": 0.85, "HSE06": 0.85, "DD-PBE0": 0.81, "HISS": 0.8, "HSE06, relaxed": 0.87}, "barrier's_range_across_methods": {"eV": 0.07, "percent_of_their_mean": 8}, "zero-point_change_eV": 0.02, "rates": {"100 °C": {"prefactor_THz": 0.48, "log10_of_the_rate_per_second": {"r²SCAN": 0.2, "HSE06": 0.1, "DD-PBE0": 0.7, "HISS": 0.9, "HSE06, relaxed": 0.0}, "range_in_decades": 0.9}, "250 °C": {"prefactor_THz": 0.55, "log10_of_the_rate_per_second": {"r²SCAN": 3.6, "HSE06": 3.5, "DD-PBE0": 3.9, "HISS": 4.1, "HSE06, relaxed": 3.4}, "range_in_decades": 0.7}, "400 °C": {"prefactor_THz": 0.59, "log10_of_the_rate_per_second": {"r²SCAN": 5.4, "HSE06": 5.4, "DD-PBE0": 5.7, "HISS": 5.8, "HSE06, relaxed": 5.3}, "range_in_decades": 0.5}}}], "barriers_of_the_other_hops_that_were_found,_in_r²SCAN_at_the_lower_cutoff_eV": [0.88, 1.54], "notes": ["It also shifts to and from a neighbouring place, over less than 0.2 eV and with too low a barrier back to count as a hop.", "While its hops were searched, it settled 0.19 eV under the first search's lowest form, in r²SCAN, and they start from there."]}], "note_on_the_runs": "A run of rough relaxations has up to four, with the time of all and the steps of the longest.", "run_times": ["rough r²SCAN relaxations of a search, in our DFT code, 18 runs (169 atoms): 183 to 3,844 s each on 4 vCPUs (AMD EPYC, AMD EPYC 9755, Intel Xeon).", "rough r²SCAN bands, with their saddles and descents, in our DFT code, 25 runs (169 atoms): 290 to 6,861 s each on 4 vCPUs (AMD EPYC, AMD EPYC 9755, Intel Xeon).", "r²SCAN saddle search and single point, in our DFT code, 2 runs (169 atoms): 338 to 360 s each on 8 vCPUs (AMD EPYC).", "single points in HSE06, DD-PBE0, HISS, with the search for lower states, in our DFT code, 4 runs (169 atoms): 44 to 45 s each on one H100.", "HSE06 saddle search and single point, in our DFT code, 2 runs (169 atoms): 33 to 39 s each on one H100.", "r²SCAN relaxation and single point, in our DFT code, 2 runs (169 atoms): 252 to 294 s each on 8 vCPUs (AMD EPYC).", "HSE06 relaxation and single point, in our DFT code, 2 runs (169 atoms): 25 to 29 s each on one H100.", "the whole cell's rough r²SCAN force constants, by finite differences, in our DFT code, 4 runs (169 atoms): 210 to 226 s each on one H100.", "single points in r²SCAN, HSE06, DD-PBE0, HISS, with the search for lower states, in our DFT code, 2 runs (169 atoms): 47 to 56 s each on one H100."]}